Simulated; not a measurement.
{"film": "amorphous InGaZnO₄", "defect": "one F in place of an O", "series": "F atoms in place of O in amorphous InGaZnO₄, from site to site", "method": "Plane-wave PAW DFT in our DFT code, at the one k-point (¼, ¼, ¼) and at the film's own fixed lattice. r²SCAN found the structures, with the middle of a smooth cutoff at 330 eV in the searches and then at 540 eV. HSE06, DD-PBE0 and HISS are single points at those structures, at 510 eV. DD-PBE0 has 1/ε∞ = 0.276 of exact exchange, by the film's calculated ε∞, and HISS is a double range-separated hybrid. An even number of electrons was relaxed without spin, and then tested for a lower magnetic state in r²SCAN, but not in the hybrids. \"HSE06, relaxed\" is no single point, but has each structure converged again in HSE06. At each charge DFT relaxed starting structures about the site. Where a first round of those gave a form of the wanted sort, with an even number of electrons, a learned potential proposed more. The lowest form of that sort was taken, which needn't be the lowest in the cell. Where hops were searched, it then settled, step by step, into any lower minimum that it reaches with its charge kept, either over less than 0.2 eV or, if that minimum is no hop away, by a way no higher than its lowest hop. The film wasn't annealed about it. At +1 it's the ion F⁻ at the chosen O's site, or within 2.5 Å of it. At −1, r²SCAN searched for a form that traps two further electrons on metals, of which one lies within 4.2 Å of that site or of the ion. Where there is none, or the level (+1/−1) lies over the conduction edge, it's a shallow donor as far as this search shows, and any such trap is at most metastable. Its starts had the ion at or beside its site, so that form and level are for an ion that has had no time to diffuse away. Parting into a neutral vacancy and a distant ion is often lower, and is estimated apart, where both were calculated. That adds the vacancy's formation energy to that of the added ion that is its cell's lowest in r²SCAN, with no interaction or barrier. Charge 0 wasn't searched, since all three traps of one electron that we tested gave it to the band in a larger cell. A hop moves the defect by over 1.5 Å, or changes which anions are bonded to each other. It keeps its charge all the way, and in r²SCAN has a barrier back of at least 0.15 eV. Ways on which the charge leaves for a band weren't aimed at, and don't count. A move of under 2.5 Å counts only if the ion both loses a metal and gains one. Changing places with an O was hardly searched. A hop may only cross the void that it's in, and leaving that can take several times as much, so the lowest doesn't show how mobile it is. Its hops were aimed at places between the film's atoms. Most leave its own site vacant, though an O may move in. Those by way of a second vacancy, which may be far lower, weren't searched. A hop's barrier is r²SCAN's highest saddle over the start, with no zero-point energy or correction for images. Where it has several, those within 0.1 eV of that one were tested too, and some lower ones, as where its prefactor is large. Its rate adds the waiting time over any of them that lengthens the wait by a quarter or more in some method. An untested one may still be the slowest. A rate is along that one way, and counts no time in any minimum but the start. A hop's end may fall further. A single hop may be undone, so these aren't the activation energies of diffusion. Climbing-image nudged elastic bands (NEBs) ran towards the likeliest neighbouring minima. A saddle was sought at each hump, and any that converged was relaxed down both sides, until saddles, or NEBs with no hump, joined the two ends, or a few rounds had run. The lowest hops found are given, with each sort of end in turn. Rates are from harmonic transition-state theory with quantum modes and no thermal expansion, times Skodje and Truhlar's tunnelling factor for a parabolic barrier. A prefactor is one saddle's rate divided by exp(−barrier/kT), so it includes the zero-point energy, which the barrier leaves out. Every method's rate has r²SCAN's prefactor, in which any other mode within 15 cm⁻¹ of zero counts as 15. The modes are the whole cell's, at the lower cutoff. Structures and charges are r²SCAN's. A way that was still unjoined after a few rounds of NEBs was dropped, unless those put it under every joined hop, in which case more were run. In, Ga and Zn count as bonded to O, F or N within 2.65, 2.35 and 2.5 Å, and to Cl within 0.35 more. Two anions are bonded within 2.1 Å, or 2.3 with Cl. A metal's count of O leaves out an added O₂. Its bond to O is broken or made if it passes that length by 0.15 Å on both sides.", "film's_making": "The film is modelled by 8 cubic, periodic and stoichiometric cells of 168 atoms, with no surface and no hydrogen of their own. A learned potential cooled each from a melt, at 10 K/ps from 1,900 to 700 K, at no pressure. r²SCAN relaxed the cells to zero pressure, though a cube keeps a shear stress of about 1 GPa, and aged them: it put a vacancy (neutral, and +2) or a proton at each O, or a hydride beside each metal atom, relaxed, undid that and relaxed again, and kept any form that was over 0.04 eV lower with no O–O or metal–metal bond. A wider search can still find lower ones. A sputtered or ALD film isn't made so, and its structure may differ.", "known_errors": "At 14 sites of seven such defects in two compositions, r²SCAN's search was repeated with about twice the starts and paths. Two, of F and Cl in an O's place, found lower starts and hadn't ended. Of the others' 14 lowest barriers, eight stayed within 0.05 eV, and six fell, by 3 to 23%, so a lower hop is often missed. Converged again in cells four times as large, in r²SCAN at the lower cutoff, 13 barriers moved by 0.06 eV (root mean square; 4% of their mean), and one of them by about 20%. Another, which moves 26 atoms, didn't converge there. At the same structures, 94 r²SCAN barriers, none of them O₂'s, differed in VASP by 0.05 eV (root mean square; 4% of their mean), and the oxide ion's by 9%. Against the RPA at the same structures, 131 barriers of F, Cl, N₂ and the oxide ion differed by 8% in r²SCAN, 4% in HSE06, 5% in DD-PBE0 and 14% in HISS (root mean squares, over their mean of 1.3 eV). These defects' prefactors weren't tested, and nor was the harmonic approximation.", "lab_check": "We know of no measured barrier or rate that is surely this defect's, so these values are unchecked.", "cell": {"atoms": "In24 Ga24 Zn24 O96", "side_Å": 12.75, "film's_density_g/cm³": 5.84}, "site": "cell 6, site 73 (In3Ga), an O that was chosen at random, apart from its cell's others", "charges": [{"charge": "+1", "start": {"it_is": "a fluoride ion", "its_anions": [{"atom": "F", "its_metals_(and_how_many_O_each_has)": "Ga at 2.00 Å (4 O), In at 2.22 Å (5 O), In at 2.41 Å (5 O)", "Bader_charge_e": -0.81}]}, "search": "18 relaxations at neighbouring places, 7 NEBs and 5 saddles, some of which may be the same", "hops": [{"hop": "F moves to another place", "its_move_Å": 3.4, "its_metals": {"kept": "Ga", "lost": "In2", "gained": "Zn"}, "from_its_site_at_the_start_and_the_end_Å": [0.2, 3.4], "an_O_ends_within_1_Å_of_where_it_was": false, "saddles_on_the_way": 1, "film's_change": {"furthest_move": "F by 3.40 Å", "move_over_0.5_Å": "1 F", "bonds_broken": "1 Zn–O"}, "saddle": {"its_unstable_mode_moves_most": "F", "its_anions": [{"atom": "F", "its_metals_(and_how_many_O_each_has)": "Ga at 1.89 Å (4 O), Zn at 2.36 Å (4 O), In at 2.60 Å (5 O)", "Bader_charge_e": -0.78}], "atoms_within_3.5_Å_of_the_moving_F_xyz": "F 0.00 0.00 0.00; Ga -1.01 -1.38 -0.79; O -1.24 0.23 -1.98; Zn -1.62 1.65 -0.51; O 2.06 0.35 1.41; In 0.75 1.05 -2.26; O -0.47 -2.49 0.72; O -0.02 2.73 -0.98; Zn 2.21 1.95 0.36; O -2.74 -1.75 -0.26; O 2.68 1.54 -1.55; O -2.77 -0.19 2.07", "imaginary_wavenumber_cm⁻¹": 141}, "end": {"it_is": "a fluoride ion", "its_anions": [{"atom": "F", "its_metals_(and_how_many_O_each_has)": "Ga at 1.99 Å (4 O), Zn at 2.00 Å (4 O)", "Bader_charge_e": -0.79}]}, "end_over_the_start_eV": {"r²SCAN": 1.7, "HSE06": 1.64, "DD-PBE0": 1.64, "HISS": 1.65, "HSE06, relaxed": 1.62}, "barrier_eV": {"r²SCAN": 2.08, "HSE06": 2.0, "DD-PBE0": 2.0, "HISS": 1.98, "HSE06, relaxed": 1.99}, "barrier's_range_across_methods": {"eV": 0.09, "percent_of_their_mean": 5}, "zero-point_change_eV": 0.03, "rates": {"100 °C": {"prefactor_THz": 5.4, "log10_of_the_rate_per_second": {"r²SCAN": -15.3, "HSE06": -14.3, "DD-PBE0": -14.3, "HISS": -14.1, "HSE06, relaxed": -14.1}, "range_in_decades": 1.2}, "250 °C": {"prefactor_THz": 6.9, "log10_of_the_rate_per_second": {"r²SCAN": -7.2, "HSE06": -6.4, "DD-PBE0": -6.4, "HISS": -6.3, "HSE06, relaxed": -6.3}, "range_in_decades": 0.9}, "400 °C": {"prefactor_THz": 7.7, "log10_of_the_rate_per_second": {"r²SCAN": -2.6, "HSE06": -2.1, "DD-PBE0": -2.1, "HISS": -2.0, "HSE06, relaxed": -2.0}, "range_in_decades": 0.7}}}], "barriers_of_the_other_hops_that_were_found,_in_r²SCAN_at_the_lower_cutoff_eV": [2.54, 3.5]}], "note_on_the_runs": "A run of rough relaxations has up to four, with the time of all and the steps of the longest.", "run_times": ["rough r²SCAN relaxations of a search, in our DFT code, 5 runs (168 atoms): 981 to 2,879 s each on 4 vCPUs (Intel Xeon).", "rough r²SCAN bands, with their saddles and descents, in our DFT code, 7 runs (168 atoms): 741 to 11,174 s each on 4 vCPUs (AMD EPYC, Intel Xeon).", "r²SCAN saddle search and single point, in our DFT code (168 atoms): 263 s on 8 vCPUs (Intel Xeon).", "single points in HSE06, DD-PBE0, HISS, with the search for lower states, in our DFT code, 2 runs (168 atoms): 45 to 56 s each on one H100.", "HSE06 saddle search and single point, in our DFT code (168 atoms): 50 s on one H100.", "r²SCAN relaxation and single point, in our DFT code (168 atoms): 176 s on 8 vCPUs (AMD EPYC).", "HSE06 relaxation and single point, in our DFT code (168 atoms): 30 s on one H100.", "the whole cell's rough r²SCAN force constants, by finite differences, in our DFT code, 2 runs (168 atoms): 202 to 206 s each on one H100."]}